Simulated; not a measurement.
{"reaction": "Ir(acac)(cod) + SiH(CH3)3 → IrH(cod) + Si(CH3)3(OC(CH3)(CHC(CH3)(O)))", "what": "Exchange of ligands in the gas: acac on Ir changes places with H on the Si of SiH(CH3)3.", "abbreviations": {"acac": "acetylacetonate, C5H7O2", "cod": "1,5-cyclooctadiene, C8H12"}, "about": "One reaction of two uncharged molecules in the gas. The first is a precursor for atomic layer or chemical vapour deposition, a fragment of one or the product of its earlier exchanges, and the other a co-reactant, etchant, by-product or radical that it may meet. Such reactions run where doses overlap, and are only analogues of those on a surface. The reaction was listed by rule, so the same pair may react faster in another way, and its molecules may never have been made. Each is taken as a monomer, though some, such as BH3 and many of Al's, dimerise. Formulas show which atoms are joined, and no multiple bonds.", "method": {"program": "PySCF 2.15.1, in Gaussian basis sets with density fitting. Elements beyond Kr have scalar-relativistic core potentials, and lighter ones no relativity.", "search": "The learned potential OrbMol-v2 searched each molecule's shapes, conformers and spins. It sought the path from random guesses with the bonds half made, and by drawing the free molecules together, and followed each saddle down on both sides. Isomers of one complex are taken to interconvert freely.", "structures": "The lowest few forms of each molecule and the lowest path's saddles were relaxed in ωB97X-D3(BJ), in def2-TZVP with def2-SVP on C and H. So were that path's intermediates, and the reactants' complex and the deepest one where the potential binds them by over 34 kJ/mol, in one whole spin. That functional also gave the harmonic vibrations (by finite differences), the dipoles, the Mayer bond orders and the Hirshfeld charges, whose free atoms are spherical, spin-restricted Hartree–Fock ones.", "energies": "Single points on those structures in def2-TZVPD, with no counterpoise correction. ωB97M-V is the main method, and each molecule has the spin that is lowest in it. Open shells are unrestricted, and so is a singlet saddle, pair's complex or molecule with a partly filled d shell, where ωB97X-D3(BJ) finds that lower. Those states were tested for stability only in that functional, from which the others start. The d⁰ molecules of Cr, Ru and Os were tested too, unless a doubt says otherwise, but are taken as open shells only where all four functionals prefer that by 8 kJ/mol or more, since exact exchange favours it. Other singlet molecules are restricted and untested. r²SCAN has no exact exchange, and usually puts barriers too low. Spin–orbit coupling is left out, but for the levels of free O, OH and halogen atoms, which are from separate first-order PBE0 runs in our DFT code.", "thermal_terms": "Ideal gases at 1 bar, of rigid rotors with unscaled harmonic vibrations, each in one conformer. The entropy of modes under about 100 cm⁻¹ is damped by Grimme's formula. All the methods share these terms.", "rates": "Transition-state theory from the free reactants over each saddle, with Eckart's tunnelling. That is in series with their meeting, as hard spheres 5 Å across, and with the products' parting, by detailed balance with such a meeting (or for a single product, with its falling apart at kT/h). They're forward rates, in the limit of high pressure, with any complex in a steady state. An error of 10 kJ/mol changes one eightfold at 300 °C. The shared entropies' error can be tenfold too, and isn't in the spread."}, "known_errors": ["Against measurements on small molecules, ωB97M-V missed three of our five marks. Its reaction enthalpies are off by 7 kJ/mol on average (8%) in 27 cases with no transition metal, which passed, and by 20 (24%) in 14 with one, which missed. Its 16 rates of abstraction are off threefold on average, which passed. Its 12 other rates are off twentyfold, and their changes between like cases by 106%, which missed. The worst are its only two of transition metals: Ti(NMe2)4 with NH3 is ten million times too slow, for no known reason, and Fe(CO)4 with H2, which changes spin, 20,000 times too fast. Its 20 activation energies are off by 7 kJ/mol (42%), which missed. In that order CCSD(T), which lacks that Ti case, is off by 6%, 16%, elevenfold, eightfold and 21%. Four more cases have no calculated rate. Nearly all the rates are of silanes and germanes, and none is of Mo, W, Ru, Rh or Ir, nor of an exchange between centres, a silylation, an addition to an oxo or a transfer of O.", "In 47 random cases with a rate, most of them small, a separate search from other random starts gave one over ten times higher in 1 (2%), by 300,000 times, and over ten times lower in 2.", "DFT refines only the potential's lowest saddle for a stage, unless that fails. "], "molecules": {"Ir(acac)(cod)": {"spin": "singlet", "reacting_bonds": ["Ir–O 2.06 Å, order 0.44; summed over that group's 2 donor atoms, 0.87"], "charges_e": ["Ir +0.20"], "dipole_D": 1.87, "symmetry_number": 2}, "SiH(CH3)3": {"spin": "singlet", "reacting_bonds": ["Si–H 1.49 Å, order 0.94"], "charges_e": ["Si +0.36"], "dipole_D": 0.64, "symmetry_number": 3}, "IrH(cod)": {"spin": "singlet", "reacting_bonds": ["Ir–H 1.64 Å, order 0.91"], "charges_e": ["Ir +0.16"], "dipole_D": 2.11, "symmetry_number": 1}, "Si(CH3)3(OC(CH3)(CHC(CH3)(O)))": {"spin": "singlet", "reacting_bonds": ["Si–O 1.68 Å, order 1.01"], "charges_e": ["Si +0.45"], "dipole_D": 4.16, "symmetry_number": 1}}, "reaction_enthalpy_at_298_K_kJ_mol": {"ωB97M-V": 141.4, "PW6B95-D3(BJ)": 139.2, "PBE0-D3(BJ)": 142.2, "r²SCAN-D4": 150.3, "range": "11.1 kJ/mol, 8% of their mean size", "signs": "agree"}, "of_which_zero_point_kJ_mol": -4.9, "reaction_entropy_at_298_K_J_mol_K": 45.0, "ωB97M-V_reaction_free_energy_at_1_bar_kJ_mol": {"100 °C": 124.9, "200 °C": 120.8, "300 °C": 116.7, "400 °C": 112.6}, "paths": [{"whole_spin": "singlet", "tries": 192, "path": "The lowest found. A lower one may exist.", "stages": [{"no_saddle_in_DFT": "The potential has one between the reactants' complex and an intermediate. DFT converged no saddle from it.", "electronic_energy_of_the_potentials_saddle_over_the_free_reactants_kJ_mol": {"ωB97M-V": -1.3, "PW6B95-D3(BJ)": -1.5, "PBE0-D3(BJ)": -1.6, "r²SCAN-D4": 2.4, "range": "4.0 kJ/mol, of values near zero", "signs": "too near zero to tell"}}, {"imaginary_mode_cm-1": "137i", "enthalpy_over_the_free_reactants_at_298_K_kJ_mol": {"ωB97M-V": 87.4, "PW6B95-D3(BJ)": 95.7, "PBE0-D3(BJ)": 96.8, "r²SCAN-D4": 97.2, "range": "9.8 kJ/mol, 10% of their mean size", "signs": "agree"}, "of_which_zero_point_kJ_mol": 5.0, "entropy_at_298_K_J_mol_K": -194.1, "parting": ["Ir–O 2.19 Å, order 0.14; summed over that group's 2 donor atoms, 0.34", "Si–H 2.74 Å, order 0.05"], "forming": ["Ir–H 1.63 Å, order 0.87", "Si–O 1.77 Å, order 0.70"], "other_bonds_between_the_two": ["Ir–Si 2.86 Å, order 0.25"], "charge_on_the_first_reactants_atoms_e": -0.02, "structure_Å": "Ir 0.00 0.00 0.00; C -3.64 2.77 -0.64; H -3.41 3.75 -1.08; H -4.58 2.42 -1.10; H -3.78 2.88 0.45; C -2.52 1.80 -0.92; O -1.90 1.31 0.02; C -2.24 1.54 -2.33; H -2.77 2.16 -3.06; C -1.41 0.59 -2.83; C -1.17 0.47 -4.31; H -0.12 0.74 -4.53; H -1.31 -0.57 -4.65; H -1.83 1.13 -4.88; O -0.70 -0.23 -2.06; C 1.45 -1.00 1.07; H 1.15 -2.02 1.37; C 0.85 0.06 1.86; H 0.17 -0.26 2.65; C 1.59 1.37 2.17; H 1.29 1.74 3.16; H 2.68 1.18 2.24; C 1.30 2.46 1.12; H 2.11 3.21 1.09; H 0.39 3.01 1.43; C 1.03 1.90 -0.27; H 0.42 2.55 -0.92; C 1.79 0.90 -0.88; H 1.69 0.81 -1.97; C 3.09 0.35 -0.30; H 3.56 1.11 0.33; H 3.80 0.16 -1.12; C 2.85 -0.95 0.49; H 2.96 -1.81 -0.19; H 3.61 -1.08 1.28; C 0.23 -3.31 -0.87; H 0.22 -4.24 -1.46; H -0.48 -3.42 -0.04; H 1.23 -3.17 -0.47; Si -0.27 -1.95 -2.07; H -1.03 -1.18 0.45; C 1.14 -1.93 -3.30; H 2.03 -1.48 -2.83; H 1.41 -2.97 -3.56; H 0.93 -1.38 -4.23; C -1.91 -2.61 -2.72; H -1.79 -3.66 -3.03; H -2.35 -2.04 -3.55; H -2.63 -2.60 -1.88"}], "lowest_complexes_found": [{"what": "an intermediate that of the reacting bonds has only the old Ir–O and the new Ir–H", "enthalpy_over_the_free_reactants_at_298_K_kJ_mol": {"ωB97M-V": -37.5, "PW6B95-D3(BJ)": -23.8, "PBE0-D3(BJ)": -29.2, "r²SCAN-D4": -34.3, "range": "13.7 kJ/mol, 44% of their mean size", "signs": "agree"}, "entropy_at_298_K_J_mol_K": -179.1, "parting": ["Ir–O 2.07 Å, order 0.45; summed over that group's 2 donor atoms, 0.82", "Si–H 2.64 Å, order 0.07"], "forming": ["Ir–H 1.57 Å, order 0.87", "Si–O 3.14 Å, order 0.00"], "other_bonds_between_the_two": ["Ir–Si 2.35 Å, order 0.83"], "charge_on_the_first_reactants_atoms_e": 0.13}]}], "rates": {"°C": [100, 200, 300, 400], "log10_rate_constant_cm3_per_molecule_and_s": {"ωB97M-V": [-28.9, -26.2, -24.4, -23.1], "PW6B95-D3(BJ)": [-30.0, -27.1, -25.1, -23.7], "PBE0-D3(BJ)": [-30.2, -27.2, -25.2, -23.8], "r²SCAN-D4": [-30.2, -27.2, -25.3, -23.8], "range": [1.3, 1.0, 0.9, 0.7]}, "ωB97M-V_log10_chance_per_collision": [-19.3, -16.7, -14.9, -13.7], "ωB97M-V_limited_at_300_°C_by": "a saddle", "ωB97M-V_tunnelling_factor_at_the_highest_saddle": [1.0, 1.0, 1.0, 1.0]}, "doubts": ["Some of these results are doubtful; see the notes after them."], "notes_on_the_results": {"doubts": ["A stage of the singlet path has no saddle in DFT, and its rate takes that stage to be no bottleneck."]}, "run_times": ["search over shapes, conformers and spins, with the learned potential OrbMol-v2, 2 runs (27 to 35 atoms): 185 to 201 s each on 16 vCPUs (AMD EPYC).", "ωB97X-D3(BJ) relaxations and vibrations, and single points in four functionals, in PySCF (35 atoms): 6,619 s on 16 vCPUs (AMD EPYC).", "search over shapes, conformers and spins, with the learned potential OrbMol-v2, 2 runs (14 to 22 atoms): 17 to 72 s each on 4 vCPUs (AMD EPYC, Intel Xeon).", "ωB97X-D3(BJ) relaxations and vibrations, and single points in four functionals, in PySCF (14 atoms): 213 s on 4 vCPUs (AMD EPYC).", "ωB97X-D3(BJ) relaxations and vibrations, and single points in four functionals, in PySCF, 2 runs (22 to 27 atoms): 1,686 to 2,728 s each on 8 vCPUs (AMD EPYC).", "search for a reaction's path, with the learned potential OrbMol-v2 (49 atoms): 3,045 s on 16 vCPUs (Intel Xeon).", "ωB97X-D3(BJ) saddle search and vibrations, and single points in four functionals, in PySCF, 2 runs (49 atoms): 16,017 to 42,683 s each on 32 vCPUs (AMD EPYC).", "ωB97X-D3(BJ) relaxation of a complex, its vibrations, and single points in four functionals, in PySCF (49 atoms): 23,135 s on 32 vCPUs (Intel Xeon).", "search for a reaction's path, with the learned potential OrbMol-v2 (49 atoms): 2,676 s on 32 vCPUs (Intel Xeon)."]}